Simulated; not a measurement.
{"material": "I4/mmm Ba₂SnO₄(001) on F-43m InP(100)", "family": "junctions of semiconductors and insulators", "design": {"substrate": "InP", "film": "Ba2SnO4", "fit": 1}, "method": "One abrupt interface between two stoichiometric slabs in vacuum, at 0 K, with the film strained to the substrate. Indices are on the axes of each space group's standard setting. Each crystal was relaxed beforehand in r²SCAN+rVV10 in VASP. The learned potential PET-MAD ranked its faces and endings, and with D3 chose the arrangement, and but for magnetic metals and some other magnets set the film's thinning and inner displacements and each slab's far face, which DFT holds as they are. r²SCAN+rVV10 in our DFT code (PAW, 480 eV, dipole correction) relaxed up to 6 Å on each side of the interface, and the same atoms of each slab alone, for up to three pairs of endings. The values are those of the pair with the highest work of separation less the cost of its two cuts, which is the potential's less what the bare slabs gain in DFT. Band edges are those of the unstrained bulk crystals in HSE06, plus any spin–orbit shift from r²SCAN in VASP, lined up by the atoms' potentials in each slab's middle, and followed to the interface along any field there.", "check_against_measurements": {"summary": "The valence offsets were compared with published measurements on 103 pairs, whatever face was measured, and the conduction offsets on 40, many of them derived from measured gaps. They were 0.91 and 0.93 eV off (root mean square). Half of the valence offsets were within 0.38 eV, but 19 missed by over 1 eV, and the worst by 3.9 eV. Sorted afterwards, those with a face that is said to be made neutral by a partly filled plane, or with a warning of a field, did no better than predicting no change, and those with a gap of over 6 eV were about 1.2 eV off. The work and the dipole are unchecked. About a fifth of the library was added after this comparison: most of its magnets, ordered alloys and semimetals, every crystal of over 24 atoms, and those with Pr, Nd or a noble gas.", "properties": {"valence offset": {"bar": "missed, with a mean error in a change of 0.92 eV, against a bar of 0.35 and 1.76 for predicting no change", "least_change_taken_as_resolved": "0.95 eV"}, "conduction offset": {"bar": "missed, with a mean error in a change of 0.70 eV, against a bar of 0.35 and 1.42 for predicting no change", "least_change_taken_as_resolved": "0.95 eV"}}}, "known_limit": "Our DFT code often warns that a k-mesh, which is shifted off Γ, lacks the crystal's symmetry. For 107 bulk crystals with that warning, the HSE06 gaps were within 0.1 eV of VASP's. Its effect on the slabs is untested.", "warnings": ["Nothing tests how far the two crystals would react in time, or whether this interface could be grown. Other faces, endings or oxygen contents can give very different values."], "caution": "Some of these results are doubtful; see the notes after them.", "substrate": {"formula": "InP", "space_group": "F-43m", "lattice_lengths_A": [5.886, 5.886, 5.886], "face": "(100)", "cells_in_the_ending": 2, "outer_planes_before_relaxing": "In, P₂ at 1.5 Å, In₂ at 2.9 Å", "on_the_relaxed_bare_face": "each element's outermost atom lies at a depth of 0.0 Å for In and 0.3 Å for P", "hse06_gap_eV": 1.38, "r2scan_rvv10_gap_without_spin_orbit_coupling_eV": 1.06, "spin_orbit_coupling_included": true, "bare_ionisation_energy_eV": 5.14, "bare_electron_affinity_eV": 3.76}, "film": {"formula": "Ba2SnO4", "space_group": "I4/mmm", "lattice_lengths_A": [4.144, 4.144, 13.277], "face": "(001)", "cells_in_the_ending": 1, "outer_planes_before_relaxing": "BaO, SnO₂ at 2.1 Å", "on_the_relaxed_bare_face": "each element's outermost atom lies at a depth of 0.0 Å for O, 0.1 Å for Ba and 2.0 Å for Sn", "note": "The lattice lengths are the unstrained crystal's, and the bare levels the strained film's.", "hse06_gap_eV": 4.42, "r2scan_rvv10_gap_without_spin_orbit_coupling_eV": 3.47, "spin_orbit_coupling_included": true, "bare_ionisation_energy_eV": 4.88, "bare_electron_affinity_eV": 0.46}, "fit": "2 cells of Ba₂SnO₄(001) on 2 of InP(100), with [110] along [001], in 34.6 Å² and 74 atoms; the film is strained by +0.4% and +0.4% in the plane and −0.1% along its normal", "values": {"valence_offset_eV": -1.94, "conduction_offset_eV": 1.1, "work_of_separation_J_per_m2": 0.94, "shortest_distance_across_A": 2.17, "interface_dipole_eV": -2.2, "alignment": "straddling (type I), with the lower conduction edge in InP and the higher valence edge in InP"}, "standard_errors": {}, "definitions": {"valence_offset_eV": "The film's valence edge less the substrate's.", "conduction_offset_eV": "The film's conduction edge less the substrate's.", "work_of_separation_J_per_m2": "The energy to part the interface into two relaxed slabs, with the film still strained.", "shortest_distance_across_A": "The shortest distance between an atom of the substrate and one of the film.", "interface_dipole_eV": "How far joining raises the film's levels against the substrate's, from where a common vacuum level puts them."}, "search": ["the learned potential PET-MAD, with D3's dispersion, relaxed 32 placings of 2 pairs of endings, and has a work of separation of 1.01 J/m² for this one", "InP(100) is made neutral by a partly filled outer plane, and ends, before relaxing and in 2 cells of its face, in In, P₂ at 1.5 Å, In₂ at 2.9 Å", "Ba₂SnO₄ ends, before relaxing and in one cell of its face, in BaO, SnO₂ at 2.1 Å"], "other_endings": ["in the same DFT with InP ending in P, In₂ at 1.5 Å, P₂ at 2.9 Å, which ranks 0.38 J/m² behind: valence offset −2.73 eV, conduction offset +0.31 eV, dipole −4.44 eV and work of separation 0.90 J/m², with a bare ionisation energy of 6.58 eV for InP and O–P nearest across (its joined cell's furthest atom, of P, moved 0.45 Å; less sure, for a field in a slab and states deep in a bare slab's gap)"], "bonding": "shortest distance across 2.17 Å (O–In, the film's atom first); contacts within 1.17 times their covalent radii and 0.7 Å of both atoms' shortest: O–In 2.9 per nm² at 2.17 Å, Ba–P 11.5 per nm² at 3.59–3.61 Å", "structure": {"cell_A": [[4.162, 4.162, 0.0], [-4.162, 4.162, 0.0], [0.0, 0.0, 56.0]], "symbols": "In P P In In P P In In P P In In P P In In P P In In P P In In P P In In P P In O Ba Sn O O Ba O O Ba Sn O O Ba O O Ba Sn O O Ba O O Ba Sn O O Ba O O Ba Sn O O Ba O O Ba Sn O O Ba O", "substrate_atoms": 32, "positions_from_the_learned_potential_A": [[-0.0, 0.0, 7.41], [0.0, 5.95, 7.62], [0.0, 2.39, 7.62], [-2.08, 6.24, 9.17], [2.08, 6.24, 9.18], [-2.09, 4.16, 10.66], [2.09, 4.16, 10.66], [-0.0, 0.0, 12.13], [0.0, 4.16, 12.13], [-0.0, 6.24, 13.6], [0.0, 2.08, 13.6], [2.08, 2.08, 15.07], [-2.08, 2.08, 15.07], [-2.08, 4.16, 16.54], [2.08, 4.16, 16.54], [-0.0, 0.0, 18.01], [0.0, 4.16, 18.01], [-0.0, 6.24, 19.48], [0.0, 2.08, 19.48], [2.08, 2.08, 20.95], [-2.08, 2.08, 20.95], [-2.08, 4.16, 22.43], [2.08, 4.16, 22.43], [-0.0, 0.0, 23.9], [0.0, 4.16, 23.9], [-0.0, 6.24, 25.35], [0.0, 2.09, 25.35], [2.08, 2.09, 26.84], [-2.08, 2.08, 26.84], [-2.35, 4.16, 28.35], [2.35, 4.16, 28.35], [-0.0, 4.17, 29.02], [-0.0, 0.04, 48.59], [-2.08, 2.11, 48.48], [-0.0, 0.03, 46.55], [0.0, 6.28, 46.55], [-2.08, 4.2, 46.55], [-2.08, 2.11, 44.61], [0.0, 0.04, 44.49], [-2.08, 2.11, 42.0], [0.0, 0.03, 41.87], [-2.08, 2.11, 39.93], [-2.08, 4.19, 39.93], [0.0, 6.28, 39.93], [0.0, 0.03, 37.99], [-2.08, 2.11, 37.86], [0.0, 0.03, 35.35], [-2.08, 2.11, 35.25], [0.0, 0.03, 33.3], [-0.0, 6.24, 33.28], [-2.05, 4.19, 33.29], [-2.08, 2.11, 31.33], [-0.0, 0.03, 31.33], [-0.0, 4.2, 48.59], [2.08, 2.11, 48.48], [-0.0, 4.2, 46.55], [0.0, 2.12, 46.55], [2.08, 4.2, 46.55], [2.08, 2.11, 44.61], [0.0, 4.2, 44.49], [2.08, 2.11, 42.0], [0.0, 4.19, 41.87], [2.08, 2.11, 39.93], [2.09, 4.19, 39.93], [0.0, 2.11, 39.93], [0.0, 4.19, 37.99], [2.08, 2.11, 37.86], [0.0, 4.2, 35.4], [2.08, 2.11, 35.25], [0.0, 4.19, 33.34], [0.01, 2.14, 33.28], [2.05, 4.2, 33.3], [2.09, 2.11, 31.33], [0.0, 4.19, 31.15]], "relaxed_positions_A": [[-0.0, 0.0, 7.41], [0.0, 5.95, 7.62], [0.0, 2.39, 7.62], [-2.08, 6.24, 9.17], [2.08, 6.24, 9.18], [-2.09, 4.16, 10.66], [2.09, 4.16, 10.66], [0.0, 0.0, 12.13], [0.0, 4.16, 12.13], [0.0, 6.24, 13.6], [0.0, 2.08, 13.6], [2.08, 2.08, 15.07], [-2.08, 2.08, 15.07], [-2.08, 4.16, 16.54], [2.08, 4.16, 16.54], [0.0, 0.0, 18.01], [0.0, 4.16, 18.01], [0.0, 6.24, 19.48], [0.0, 2.08, 19.48], [2.08, 2.08, 20.95], [-2.08, 2.08, 20.95], [-2.08, 4.16, 22.43], [2.08, 4.16, 22.43], [0.0, 0.0, 23.9], [0.0, 4.16, 23.9], [0.0, 6.24, 25.37], [0.0, 2.09, 25.37], [2.08, 2.09, 26.84], [-2.08, 2.09, 26.84], [-2.36, 4.17, 28.4], [2.36, 4.17, 28.39], [0.0, 4.17, 29.01], [-0.0, 0.03, 48.59], [-2.08, 2.11, 48.49], [-0.0, 0.03, 46.55], [-0.0, 6.27, 46.55], [-2.08, 4.19, 46.55], [-2.08, 2.11, 44.62], [0.0, 0.03, 44.49], [-2.08, 2.11, 42.0], [0.0, 0.03, 41.88], [-2.08, 2.11, 39.94], [-2.08, 4.19, 39.93], [0.0, 6.27, 39.94], [0.0, 0.03, 37.99], [-2.08, 2.11, 37.87], [0.0, 0.03, 35.36], [-2.08, 2.11, 35.24], [0.0, 0.03, 33.31], [0.0, 6.24, 33.29], [-2.05, 4.19, 33.31], [-2.08, 2.1, 31.32], [-0.0, 0.03, 31.34], [-0.0, 4.19, 48.59], [2.08, 2.11, 48.49], [-0.0, 4.19, 46.55], [-0.0, 2.11, 46.55], [2.08, 4.19, 46.55], [2.08, 2.11, 44.62], [0.0, 4.19, 44.49], [2.08, 2.11, 42.0], [0.0, 4.19, 41.88], [2.08, 2.11, 39.94], [2.08, 4.19, 39.93], [0.0, 2.11, 39.94], [0.0, 4.19, 37.99], [2.08, 2.11, 37.87], [0.0, 4.19, 35.41], [2.08, 2.11, 35.24], [0.0, 4.19, 33.34], [0.0, 2.14, 33.29], [2.05, 4.19, 33.32], [2.08, 2.11, 31.32], [0.0, 4.19, 31.18]], "largest_force_eV_per_A": 0.068}, "notes_on_the_results": {"warnings": ["InP's bare levels, and so the dipole, are those of its partly filled plane, and may be far from a real surface's. So may the line-up, where the crystals hardly bond."]}, "run_times": ["structure search with the learned potential PET-MAD and D3 (74 atoms): 171 s on 16 vCPUs (AMD EPYC).", "r²SCAN+rVV10 potentials and edges of a bulk crystal in our DFT code, 2 runs (2 to 7 atoms): 5 to 13 s each on 16 vCPUs (AMD EPYC, Intel Xeon).", "HSE06 band edges of a bulk crystal in our DFT code, 2 runs (2 to 7 atoms): 8 to 19 s each on 16 vCPUs (Intel Xeon).", "r²SCAN+rVV10 relaxation of a slab in our DFT code, 4 runs (32 to 74 atoms): 41 to 374 s each on 16 vCPUs (AMD EPYC).", "r²SCAN+rVV10 single point of a slab in our DFT code, 5 runs (32 to 74 atoms): 16 to 70 s each on 16 vCPUs (AMD EPYC).", "r²SCAN+rVV10 relaxation of a slab in our DFT code (74 atoms): 720 s on 16 vCPUs (AMD EPYC)."]}